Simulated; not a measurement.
{"series": "Wet etching by OH⁻, with 3 further water molecules: SiF–NHSiH₃, with F or NHSiH₃ on the centre", "what_changes": "the number of NHSiH₃ groups on the centre", "about": "These values are gathered from the members' own records, and the series may have further members that aren't given here. A pair of members is compared in the methods that have both. The methods disagree on it if two put it in opposite orders, each by more than any stated margin, and it's otherwise too close to tell if one is within that margin. Signs are counted likewise. A percentage is null where the mean size is within the margin. Agreement between methods doesn't show that they're right.", "quantities": [{"quantity": "the free-energy barrier at 25 °C, in kJ/mol, as the largest rise from the separate reactants, their complex or an intermediate", "methods_and_checks": ["Each cluster is a free molecule, whose name gives the bond that breaks after a dash, or as atoms 1 and 2 of its SMILES, and one step's rate isn't a film's etch rate. The functionals' values are def2-TZVPD single points by PySCF 2.15.1, in SMD water unless another continuum is named, on B3LYP-D4's structures, which a learned potential proposed, and with B3LYP-D4's vibrations. Any CCSD(T) is Psi4 1.11's DLPNO, with MP2's correction to the basis limit and ωB97M-V's solvation. The separate reactants are the cluster alone, and the etchant with its waters, each at 1 mol/L but for water, which is pure. Every method's barrier is along the path whose top is the lowest found by ωB97M-V, though it may start from a minimum beside that path, and every method's highest free energy is on that same path, which needn't be the lowest by the other methods. These calculations missed their check against measurements. ωB97M-V's barriers are 13 kJ/mol (17%) off on average for molecules in water, and order 49 of 53 clearly different pairs rightly, but its differences are about as far off as the measured ones are large. Against films' etch rates it's 27 kJ/mol (30%) off for Si, Ge and their compounds, and 44 (54%) too low for metals' oxides. It orders only 24 of 35 clear pairs of films rightly, and wrongly makes nitride faster than silica in dilute HF, and Ge slower than Si in H₂O₂.", "Water's own path also runs in such a bath, so a barrier above water's doesn't mean that this etchant slows the step."], "members": [{"member": "SiF₃–NHSiH₃", "note": "Associative.", "ωB97M-V": 64.4, "PBE0-D3(BJ)": 54.5, "r²SCAN-D4": 49.5, "LC-ωPBE-D3(BJ)": 58.1, "CCSD(T)": 66.5, "ωB97M-V in C-PCM": 61.2}, {"member": "Si(NHSiH₃)F₂–NHSiH₃", "note": "Associative.", "ωB97M-V": 55.0, "PBE0-D3(BJ)": 46.7, "r²SCAN-D4": 43.4, "LC-ωPBE-D3(BJ)": 52.1, "ωB97M-V in C-PCM": 54.2}, {"member": "Si(NHSiH₃)₂F–NHSiH₃", "note": "Associative.", "ωB97M-V": 50.1, "PBE0-D3(BJ)": 57.2, "r²SCAN-D4": 46.4, "LC-ωPBE-D3(BJ)": 59.2, "CCSD(T)": 58.0, "ωB97M-V in C-PCM": 48.0}], "agreement": {"margin": 4.0, "all methods": {"on_each_member's_sign": {"agree": 3, "disagree": 0}, "on_each_pair's_order": {"agree": 1, "disagree": 1, "too_close_to_tell": 1}}, "PBE0-D3(BJ) against ωB97M-V": {"on_each_member's_sign": {"agree": 3, "disagree": 0}, "on_each_pair's_order": {"agree": 1, "disagree": 1, "too_close_to_tell": 1}, "mean_difference": -3.7, "mean_absolute_difference_as_percent_of_the_mean_size": 14.9, "mean_absolute_difference_in_changes_between_members_as_percent_of_their_mean_size": 118.9}, "r²SCAN-D4 against ωB97M-V": {"on_each_member's_sign": {"agree": 3, "disagree": 0}, "on_each_pair's_order": {"agree": 1, "disagree": 0, "too_close_to_tell": 2}, "mean_difference": -10.1, "mean_absolute_difference_as_percent_of_the_mean_size": 17.8, "mean_absolute_difference_in_changes_between_members_as_percent_of_their_mean_size": 78.3}, "LC-ωPBE-D3(BJ) against ωB97M-V": {"on_each_member's_sign": {"agree": 3, "disagree": 0}, "on_each_pair's_order": {"agree": 1, "disagree": 1, "too_close_to_tell": 1}, "mean_difference": -0.0333, "mean_absolute_difference_as_percent_of_the_mean_size": 10.8, "mean_absolute_difference_in_changes_between_members_as_percent_of_their_mean_size": 107.7}, "ωB97M-V in C-PCM against ωB97M-V": {"on_each_member's_sign": {"agree": 3, "disagree": 0}, "on_each_pair's_order": {"agree": 3, "disagree": 0}, "mean_difference": -2.03, "mean_absolute_difference_as_percent_of_the_mean_size": 3.6, "mean_absolute_difference_in_changes_between_members_as_percent_of_their_mean_size": 16.8}, "CCSD(T) against ωB97M-V": {"on_each_member's_sign": {"agree": 2, "disagree": 0}, "on_each_pair's_order": {"agree": 1, "disagree": 0}, "mean_difference": 5.0, "mean_absolute_difference_as_percent_of_the_mean_size": 8.7, "mean_absolute_difference_in_changes_between_members_as_percent_of_their_mean_size": 40.6}}}, {"quantity": "the path's highest free energy above the separate reactants at 25 °C, in kJ/mol", "methods_and_checks": ["Each cluster is a free molecule, whose name gives the bond that breaks after a dash, or as atoms 1 and 2 of its SMILES, and one step's rate isn't a film's etch rate. The functionals' values are def2-TZVPD single points by PySCF 2.15.1, in SMD water unless another continuum is named, on B3LYP-D4's structures, which a learned potential proposed, and with B3LYP-D4's vibrations. Any CCSD(T) is Psi4 1.11's DLPNO, with MP2's correction to the basis limit and ωB97M-V's solvation. The separate reactants are the cluster alone, and the etchant with its waters, each at 1 mol/L but for water, which is pure. Every method's barrier is along the path whose top is the lowest found by ωB97M-V, though it may start from a minimum beside that path, and every method's highest free energy is on that same path, which needn't be the lowest by the other methods. These calculations missed their check against measurements. ωB97M-V's barriers are 13 kJ/mol (17%) off on average for molecules in water, and order 49 of 53 clearly different pairs rightly, but its differences are about as far off as the measured ones are large. Against films' etch rates it's 27 kJ/mol (30%) off for Si, Ge and their compounds, and 44 (54%) too low for metals' oxides. It orders only 24 of 35 clear pairs of films rightly, and wrongly makes nitride faster than silica in dilute HF, and Ge slower than Si in H₂O₂.", "Water's own path also runs in such a bath, so a barrier above water's doesn't mean that this etchant slows the step."], "members": [{"member": "SiF₃–NHSiH₃", "ωB97M-V": 34.0, "PBE0-D3(BJ)": 36.1, "r²SCAN-D4": 29.0, "LC-ωPBE-D3(BJ)": 41.0, "CCSD(T)": 37.4, "ωB97M-V in C-PCM": 27.2}, {"member": "Si(NHSiH₃)F₂–NHSiH₃", "ωB97M-V": 42.4, "PBE0-D3(BJ)": 46.7, "r²SCAN-D4": 36.5, "LC-ωPBE-D3(BJ)": 52.1, "ωB97M-V in C-PCM": 35.7}, {"member": "Si(NHSiH₃)₂F–NHSiH₃", "ωB97M-V": 50.1, "PBE0-D3(BJ)": 57.2, "r²SCAN-D4": 46.4, "LC-ωPBE-D3(BJ)": 59.2, "CCSD(T)": 58.0, "ωB97M-V in C-PCM": 48.0}], "agreement": {"margin": 4.0, "all methods": {"on_each_member's_sign": {"agree": 3, "disagree": 0}, "on_each_pair's_order": {"agree": 3, "disagree": 0}}, "PBE0-D3(BJ) against ωB97M-V": {"on_each_member's_sign": {"agree": 3, "disagree": 0}, "on_each_pair's_order": {"agree": 3, "disagree": 0}, "mean_difference": 4.5, "mean_absolute_difference_as_percent_of_the_mean_size": 10.7, "mean_absolute_difference_in_changes_between_members_as_percent_of_their_mean_size": 31.1}, "r²SCAN-D4 against ωB97M-V": {"on_each_member's_sign": {"agree": 3, "disagree": 0}, "on_each_pair's_order": {"agree": 3, "disagree": 0}, "mean_difference": -4.87, "mean_absolute_difference_as_percent_of_the_mean_size": 11.5, "mean_absolute_difference_in_changes_between_members_as_percent_of_their_mean_size": 13.7}, "LC-ωPBE-D3(BJ) against ωB97M-V": {"on_each_member's_sign": {"agree": 3, "disagree": 0}, "on_each_pair's_order": {"agree": 3, "disagree": 0}, "mean_difference": 8.6, "mean_absolute_difference_as_percent_of_the_mean_size": 20.4, "mean_absolute_difference_in_changes_between_members_as_percent_of_their_mean_size": 16.8}, "ωB97M-V in C-PCM against ωB97M-V": {"on_each_member's_sign": {"agree": 3, "disagree": 0}, "on_each_pair's_order": {"agree": 3, "disagree": 0}, "mean_difference": -5.2, "mean_absolute_difference_as_percent_of_the_mean_size": 12.3, "mean_absolute_difference_in_changes_between_members_as_percent_of_their_mean_size": 29.2}, "CCSD(T) against ωB97M-V": {"on_each_member's_sign": {"agree": 2, "disagree": 0}, "on_each_pair's_order": {"agree": 1, "disagree": 0}, "mean_difference": 5.65, "mean_absolute_difference_as_percent_of_the_mean_size": 13.4, "mean_absolute_difference_in_changes_between_members_as_percent_of_their_mean_size": 28.0}}}]}